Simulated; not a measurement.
{"formula": "GdNpO5", "space_group": "C2/c", "property": "magnetic ordering temperature, exchange couplings and magnons", "method": {"name": "r²SCAN fit to collinear orders' energies, with a classical Monte Carlo", "program": "The DFT code and UppASD 6.0.2", "known_error": "Our tests had too few crystals with such spins to give its error."}, "notes": ["These values belong to the calculated collinear order, which may well not be the real one, and another order would have others.", "The couplings are from the energies of collinear orders, with the relaxed crystal held. 16 runs were made, in cells of up to 28 atoms. The k-meshes have 24 to 48 points.", "The model leaves out anisotropy, which can hold a collinear order against a small gain.", "The Curie–Weiss temperature is much rougher than an ordering temperature, and can have the wrong sign where couplings compete.", "A coupling's neighbours are the number of such pairs that an atom of its first site has, on average.", "With the same couplings, quantum spins S would have mean-field and Curie–Weiss temperatures (S + 1)/S times as large as these classical ones.", "The model leaves out the spins' dipolar energy, which matters where they order at a few kelvin.", "The values leave out spin–orbit coupling.", "The remaining notes are on the crystal's structure and ground state.", "The gap in r²SCAN is typically 20 to 30% too narrow, by our tests.", "With spin–orbit coupling a gap in r²SCAN is usually too narrow, so it needn't be nearer the real one than the gap without.", "r²SCAN can choose the wrong magnetic order, or give one to a crystal that really has none."], "caution": "Some of these results are doubtful; see the notes after them.", "values": {"neel_temperature_K": null, "mean_field_temperature_K": null, "curie_weiss_temperature_K": -1.3, "model_keeps_the_order": false, "magnon_bandwidth_meV": null, "mean_spins_with_what_they_induce_μB": {"Gd": 7.0}, "chief_couplings": [{"pair": "Gd–Gd", "distance_Å": 4.09, "neighbours": 2, "spins": "opposed", "J_meV": -0.14}, {"pair": "Gd–Gd", "distance_Å": 5.36, "neighbours": 2, "spins": "opposed", "J_meV": -0.02}, {"pair": "Gd–Gd", "distance_Å": 5.67, "neighbours": 4, "spins": "parallel", "J_meV": -0.02}, {"pair": "Gd–Gd", "distance_Å": 6.02, "neighbours": 2, "spins": "opposed", "J_meV": 0.0}, {"pair": "Gd–Gd", "distance_Å": 6.55, "neighbours": 2, "spins": "parallel", "J_meV": -0.01}, {"pair": "Gd–Gd", "distance_Å": 7.23, "neighbours": 2, "spins": "opposed", "J_meV": 0.03}]}, "structure": {"cell": {"a": 9.261, "b": 6.553, "c": 8.099, "beta": 115.95}, "sites": [["Gd", "4e", 0, 0.4568, 0.25], ["Np", "4a", 0, 0, 0], ["O", "4e", 0, 0.1086, 0.25], ["O", "8f", 0.0071, 0.2994, 0.9639], ["O", "8f", 0.2259, 0.0119, 0.6162]], "relaxed_in": "r²SCAN", "starting_structure": "a guess, made by putting other elements into another crystal's structure, and relaxing or resizing it with learned potentials"}, "ground_state": {"method": "r²SCAN", "program": "dft", "energy_above_hull_meV_per_atom": 27, "magnetic_order": "antiferromagnetic", "kind_of_order_is_decided_in_this_method": false}, "notes_on_the_results": {"notes": ["They are fitted to E = −Σ J e·e over pairs of unit vectors, so a positive J favours parallel spins. There are 7 couplings, out to 8.1 Å, which take in those of longer bonds. Of the couplings, 1 is too small to tell from none, and taken as none. The fit has no separate term for one bond within that reach, at 7.85 Å, so its coupling is either missing or taken in by others. The fit misses the energies by 0.00 meV per spin, where those energies span 0.35 meV per spin. One of the orders lies 0.10 meV per spin below the calculated order.", "All of one atom's couplings add up to: Gd +0.15 meV. In such a sum each counts as positive where it favours this order. In the model, parallel spins lie 0.25 meV per spin above this order, with the structure held.", "Cooled in UppASD, the model ends in a spiral or canted state, 0.10 meV per spin below this order. That gain is 57.9% of the cooled state's energy. In that state the Gd–Gd pairs at 5.67 Å that are parallel in this order have a mean cosine of −0.18, and the Gd–Gd pairs at 7.23 Å that are opposed in this order have a mean cosine of +0.98.", "In a classical Monte Carlo (UppASD) the cooled state orders at 0.65 K, against 1.4 K in mean field. Since that state isn't the collinear order that was calculated, neither of its temperatures is given as a value.", "The remaining notes are on the crystal's structure and ground state.", "The magnetic order is undecided, since the lowest states are too close to rank with confidence."]}, "run_times": {"this_property": ["r²SCAN single point, 2 runs (14 atoms, 48 k-points, spin-polarised): 83 s to 1.9 min each on 4 vCPUs (Intel Xeon).", "r²SCAN single point, 14 runs (28 atoms, spin-polarised): from 21 s (24 k-points) to 1.9 min (30 k-points) on 16 vCPUs, summing to 16 min.", "UppASD, classical Heisenberg Monte Carlo temperature scan with the model's ground state (2 spins and 14 couplings per cell, supercells of some thousands of spins): 23 s on 16 vCPUs (AMD EPYC).", "Together these used 4.6 vCPU-hours."]}}